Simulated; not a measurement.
{"material": "Pnma Ca₂Sn(100) on P4₂/mnm SnO₂(100)", "family": "junctions of semiconductors and insulators", "design": {"substrate": "SnO2", "film": "Ca2Sn", "fit": 1}, "method": "One abrupt interface between two stoichiometric slabs in vacuum, at 0 K, with the film strained to the substrate. Indices are on the axes of each space group's standard setting. Each crystal was relaxed beforehand in r²SCAN+rVV10 in VASP. The learned potential PET-MAD ranked its faces and endings, and with D3 chose the arrangement, and but for magnetic metals and some other magnets set the film's thinning and inner displacements and each slab's far face, which DFT holds as they are. r²SCAN+rVV10 in our DFT code (PAW, 480 eV, dipole correction) relaxed up to 6 Å on each side of the interface, and the same atoms of each slab alone, for up to three pairs of endings. The values are those of the pair with the highest work of separation less the cost of its two cuts, which is the potential's less what the bare slabs gain in DFT. Band edges are those of the unstrained bulk crystals in HSE06, plus any spin–orbit shift from r²SCAN in VASP, lined up by the atoms' potentials in each slab's middle, and followed to the interface along any field there.", "check_against_measurements": {"summary": "The valence offsets were compared with published measurements on 103 pairs, whatever face was measured, and the conduction offsets on 40, many of them derived from measured gaps. They were 0.91 and 0.93 eV off (root mean square). Half of the valence offsets were within 0.38 eV, but 19 missed by over 1 eV, and the worst by 3.9 eV. Sorted afterwards, those with a face that is said to be made neutral by a partly filled plane, or with a warning of a field, did no better than predicting no change, and those with a gap of over 6 eV were about 1.2 eV off. The work and the dipole are unchecked. About a fifth of the library was added after this comparison: most of its magnets, ordered alloys and semimetals, every crystal of over 24 atoms, and those with Pr, Nd or a noble gas.", "properties": {"valence offset": {"bar": "missed, with a mean error in a change of 0.92 eV, against a bar of 0.35 and 1.76 for predicting no change", "least_change_taken_as_resolved": "0.95 eV"}, "conduction offset": {"bar": "missed, with a mean error in a change of 0.70 eV, against a bar of 0.35 and 1.42 for predicting no change", "least_change_taken_as_resolved": "0.95 eV"}}}, "warnings": ["Nothing tests how far the two crystals would react in time, or whether this interface could be grown. Other faces, endings or oxygen contents can give very different values."], "caution": "Some of these results are doubtful; see the notes after them.", "substrate": {"formula": "SnO2", "space_group": "P4_2/mnm", "lattice_lengths_A": [4.752, 4.752, 3.205], "face": "(100)", "cells_in_the_ending": 1, "outer_planes_before_relaxing": "O, Sn at 0.9 Å, O at 1.8 Å, O at 2.4 Å", "on_the_relaxed_bare_face": "each element's outermost atom lies at a depth of 0.0 Å for O and 1.0 Å for Sn", "hse06_gap_eV": 2.85, "r2scan_rvv10_gap_without_spin_orbit_coupling_eV": 1.75, "spin_orbit_coupling_included": true, "bare_ionisation_energy_eV": 9.28, "bare_electron_affinity_eV": 6.43}, "film": {"formula": "Ca2Sn", "space_group": "Pnma", "lattice_lengths_A": [7.907, 5.04, 9.531], "face": "(100)", "cells_in_the_ending": 1, "outer_planes_before_relaxing": "Ca, Ca at 1.1 Å, Sn₂ at 1.8 Å, Ca at 2.5 Å", "on_the_relaxed_bare_face": "each element's outermost atom lies at a depth of 0.0 Å for Ca and 1.1 Å for Sn", "note": "The lattice lengths are the unstrained crystal's, and the bare levels the strained film's.", "hse06_gap_eV": 0.38, "r2scan_rvv10_gap_without_spin_orbit_coupling_eV": 0.31, "spin_orbit_coupling_included": true, "bare_ionisation_energy_eV": 2.15, "bare_electron_affinity_eV": 1.77}, "fit": "2 cells of Ca₂Sn(100) on 6 of SnO₂(100), with [001] along [010], in 91.4 Å² and 216 atoms; the film is strained by −0.3% and −4.6% in the plane and +3.1% along its normal", "values": {"valence_offset_eV": 3.85, "conduction_offset_eV": 1.38, "work_of_separation_J_per_m2": 1.68, "shortest_distance_across_A": 2.17, "interface_dipole_eV": -3.28, "alignment": "a broken gap (type III), with the lower conduction edge in SnO₂ and the higher valence edge in Ca₂Sn"}, "standard_errors": {"valence_offset_eV": 0.2, "conduction_offset_eV": 0.2, "interface_dipole_eV": 0.2}, "definitions": {"valence_offset_eV": "The film's valence edge less the substrate's.", "conduction_offset_eV": "The film's conduction edge less the substrate's.", "work_of_separation_J_per_m2": "The energy to part the interface into two relaxed slabs, with the film still strained.", "shortest_distance_across_A": "The shortest distance between an atom of the substrate and one of the film.", "interface_dipole_eV": "How far joining raises the film's levels against the substrate's, from where a common vacuum level puts them.", "standard_errors": "Rough allowances for tied endings, a field in a slab, charge in r²SCAN's bands or a semimetal's gap on the k-mesh. They aren't statistical, and leave out the method's own error."}, "search": ["the learned potential PET-MAD, with D3's dispersion, relaxed 32 placings, and has a work of separation of 1.83 J/m² for this one", "SnO₂ ends, before relaxing and in one cell of its face, in O, Sn at 0.9 Å, O at 1.8 Å, O at 2.4 Å", "Ca₂Sn ends, before relaxing and in one cell of its face, in Ca, Ca at 1.1 Å, Sn₂ at 1.8 Å, Ca at 2.5 Å"], "other_endings": [], "bonding": "shortest distance across 2.17 Å (Ca–O, the film's atom first); contacts within 1.17 times their covalent radii and 0.7 Å of both atoms' shortest: Ca–O 8.8 per nm² at 2.17–2.45 Å", "structure": {"cell_A": [[0.0, 9.504, 0.0], [-9.614, 0.0, 0.0], [0.0, 0.0, 57.6]], "symbols": "O Sn O O Sn O O Sn O O Sn O O Sn O O Sn O O Sn O O Sn O O Sn O O Sn O O Sn O O Sn O O Sn O O Sn O O Sn O O Sn O O Sn O O Sn O O Sn O O Sn O O Sn O O Sn O O Sn O O Sn O O Sn O O Sn O O Sn O O Sn O O Sn O O Sn O O Sn O O Sn O O Sn O O Sn O O Sn O O Sn O O Sn O O Sn O O Sn O O Sn O O Sn O O Sn O O Sn O O Sn O O Sn O O Sn O O Sn O O Sn O Ca Ca Sn Sn Ca Ca Ca Ca Sn Sn Ca Ca Ca Ca Sn Sn Ca Ca Ca Ca Sn Sn Ca Ca Ca Ca Sn Sn Ca Ca Ca Ca Sn Sn Ca Ca Ca Ca Sn Sn Ca Ca Ca Ca Sn Sn Ca Ca Ca Ca Sn Sn Ca Ca Ca Ca Sn Sn Ca Ca Ca Ca Sn Sn Ca Ca Ca Ca Sn Sn Ca Ca", "substrate_atoms": 144, "positions_from_the_learned_potential_A": [[-6.41, 1.73, 6.79], [-4.81, 2.32, 7.82], [-6.41, 3.43, 8.68], [-4.81, 0.97, 9.34], [-6.41, 0.01, 10.22], [-4.81, 3.82, 11.13], [-6.41, 1.45, 11.68], [-4.81, 2.38, 12.59], [-6.41, 3.3, 13.52], [-4.81, 0.92, 14.05], [-6.41, 0.0, 14.97], [-4.81, 3.83, 15.89], [-6.41, 1.45, 16.42], [-4.81, 2.38, 17.35], [-6.41, 3.3, 18.27], [-4.81, 0.92, 18.8], [-6.41, 0.0, 19.72], [-4.8, 3.84, 20.69], [-6.41, 1.45, 21.2], [-4.81, 2.35, 22.07], [-6.4, 3.27, 23.08], [-4.81, 0.92, 23.56], [-6.39, 9.48, 24.57], [-4.76, 4.04, 25.58], [-6.41, 6.48, 6.79], [-4.81, 7.07, 7.82], [-6.41, 8.18, 8.68], [-4.81, 5.72, 9.34], [-6.41, 4.76, 10.22], [-4.81, 8.57, 11.13], [-6.41, 6.2, 11.68], [-4.81, 7.13, 12.59], [-6.41, 8.05, 13.52], [-4.81, 5.68, 14.05], [-6.41, 4.75, 14.97], [-4.81, 8.58, 15.89], [-6.41, 6.2, 16.42], [-4.81, 7.13, 17.35], [-6.41, 8.05, 18.27], [-4.81, 5.68, 18.8], [-6.41, 4.75, 19.72], [-4.8, 8.6, 20.67], [-6.42, 6.15, 21.26], [-4.83, 7.15, 22.09], [-6.41, 8.05, 23.04], [-4.84, 5.84, 23.74], [-6.41, 4.68, 24.5], [-3.62, 0.76, 26.15], [-3.21, 1.73, 6.79], [-1.6, 2.32, 7.82], [-3.2, 3.43, 8.68], [-1.6, 0.97, 9.34], [-3.21, 0.01, 10.22], [-1.6, 3.82, 11.13], [-3.2, 1.45, 11.68], [-1.6, 2.38, 12.59], [-3.2, 3.3, 13.52], [-1.6, 0.92, 14.05], [-3.2, 0.0, 14.97], [-1.6, 3.83, 15.89], [-3.2, 1.45, 16.42], [-1.6, 2.38, 17.35], [-3.2, 3.3, 18.27], [-1.6, 0.92, 18.8], [-3.2, 0.0, 19.72], [-1.6, 3.87, 20.68], [-3.19, 1.42, 21.23], [-1.59, 2.41, 22.04], [-3.22, 3.29, 23.04], [-1.55, 1.13, 23.64], [-3.13, 0.12, 24.36], [-1.69, 4.01, 25.58], [-3.21, 6.48, 6.79], [-1.6, 7.07, 7.82], [-3.2, 8.18, 8.68], [-1.6, 5.72, 9.34], [-3.21, 4.76, 10.22], [-1.6, 8.57, 11.13], [-3.2, 6.2, 11.68], [-1.6, 7.13, 12.59], [-3.2, 8.05, 13.52], [-1.6, 5.68, 14.05], [-3.2, 4.75, 14.97], [-1.6, 8.58, 15.89], [-3.2, 6.2, 16.42], [-1.6, 7.13, 17.35], [-3.2, 8.05, 18.27], [-1.6, 5.68, 18.8], [-3.2, 4.75, 19.72], [-1.6, 8.61, 20.7], [-3.21, 6.16, 21.29], [-1.6, 7.15, 22.12], [-3.23, 8.07, 23.07], [-1.59, 5.81, 23.71], [-3.22, 4.75, 24.4], [-1.62, 8.59, 25.35], [-0.0, 1.73, 6.79], [-8.01, 2.32, 7.82], [-9.61, 3.43, 8.68], [-8.01, 0.97, 9.34], [-0.0, 0.01, 10.22], [-8.01, 3.82, 11.13], [-9.61, 1.45, 11.68], [-8.01, 2.38, 12.59], [0.0, 3.3, 13.52], [-8.01, 0.92, 14.05], [0.0, 0.0, 14.97], [-8.01, 3.83, 15.89], [0.0, 1.45, 16.42], [-8.01, 2.38, 17.35], [0.0, 3.3, 18.27], [-8.01, 0.92, 18.8], [0.0, 0.0, 19.72], [-8.01, 3.84, 20.69], [-0.01, 1.44, 21.21], [-8.01, 2.35, 22.09], [-9.6, 3.31, 23.04], [-8.01, 0.91, 23.59], [-0.05, 0.05, 24.47], [-8.04, 3.97, 25.55], [-0.0, 6.48, 6.79], [-8.01, 7.07, 7.82], [-9.61, 8.18, 8.68], [-8.01, 5.72, 9.34], [-0.0, 4.76, 10.22], [-8.01, 8.57, 11.13], [-9.61, 6.2, 11.68], [-8.01, 7.13, 12.59], [0.0, 8.05, 13.52], [-8.01, 5.68, 14.05], [0.0, 4.75, 14.97], [-8.01, 8.58, 15.89], [0.0, 6.2, 16.42], [-8.01, 7.13, 17.35], [0.0, 8.05, 18.27], [-8.01, 5.68, 18.8], [0.0, 4.75, 19.72], [-8.01, 8.59, 20.68], [-9.61, 6.17, 21.28], [-8.0, 7.14, 22.11], [-9.59, 8.06, 23.09], [-8.02, 5.82, 23.78], [-0.03, 4.68, 24.49], [-8.88, 0.58, 26.19], [-5.81, 6.42, 50.81], [-5.81, 0.75, 50.46], [-8.21, 8.29, 49.67], [-5.8, 3.56, 49.24], [-8.21, 5.3, 48.48], [-8.21, 1.67, 47.63], [-5.8, 7.8, 47.13], [-5.81, 4.08, 46.09], [-8.21, 5.86, 45.33], [-5.8, 1.11, 45.25], [-8.21, 8.85, 44.48], [-8.21, 3.06, 43.46], [-5.8, 6.46, 43.04], [-5.8, 0.67, 42.03], [-8.21, 8.41, 41.25], [-5.8, 3.66, 41.18], [-8.21, 5.42, 40.4], [-8.21, 1.71, 39.38], [-5.8, 7.81, 38.97], [-5.8, 4.1, 37.95], [-8.21, 5.86, 37.17], [-5.8, 1.11, 37.1], [-8.21, 8.85, 36.32], [-8.21, 3.06, 35.31], [-5.8, 6.46, 34.89], [-5.8, 0.67, 33.87], [-8.21, 8.41, 33.1], [-5.8, 3.66, 33.02], [-8.19, 5.44, 32.19], [-8.16, 1.74, 31.27], [-5.75, 7.9, 30.64], [-5.79, 4.21, 29.6], [-8.26, 5.95, 29.03], [-5.81, 1.15, 29.03], [-8.13, 8.77, 27.75], [-8.42, 2.54, 27.2], [-1.0, 6.42, 50.81], [-1.0, 0.75, 50.46], [-3.4, 8.29, 49.67], [-1.0, 3.56, 49.24], [-3.4, 5.3, 48.48], [-3.4, 1.67, 47.63], [-0.99, 7.8, 47.13], [-1.0, 4.08, 46.09], [-3.4, 5.86, 45.33], [-1.0, 1.11, 45.25], [-3.4, 8.85, 44.48], [-3.4, 3.06, 43.46], [-1.0, 6.46, 43.04], [-1.0, 0.67, 42.03], [-3.4, 8.41, 41.25], [-1.0, 3.66, 41.18], [-3.4, 5.42, 40.4], [-3.4, 1.71, 39.38], [-1.0, 7.81, 38.97], [-1.0, 4.1, 37.95], [-3.4, 5.86, 37.17], [-1.0, 1.11, 37.1], [-3.4, 8.85, 36.32], [-3.4, 3.06, 35.31], [-1.0, 6.46, 34.89], [-1.0, 0.67, 33.87], [-3.4, 8.41, 33.1], [-1.0, 3.66, 33.02], [-3.42, 5.43, 32.24], [-3.46, 1.7, 31.21], [-0.98, 7.86, 30.78], [-1.05, 4.19, 29.74], [-3.4, 6.09, 29.14], [-0.97, 1.15, 29.3], [-2.61, 8.71, 27.39], [-3.4, 2.76, 27.0]], "relaxed_positions_A": [[-6.41, 1.73, 6.79], [-4.81, 2.32, 7.82], [-6.41, 3.43, 8.68], [-4.81, 0.97, 9.34], [-6.41, 0.01, 10.22], [-4.81, 3.82, 11.13], [-6.41, 1.45, 11.68], [-4.81, 2.38, 12.59], [-6.41, 3.3, 13.52], [-4.81, 0.92, 14.05], [-6.41, 0.0, 14.97], [-4.81, 3.83, 15.89], [-6.41, 1.45, 16.42], [-4.81, 2.38, 17.35], [-6.41, 3.3, 18.27], [-4.81, 0.92, 18.8], [-6.41, 0.0, 19.72], [-4.8, 3.82, 20.64], [-6.42, 1.44, 21.18], [-4.81, 2.35, 22.06], [-6.4, 3.28, 23.02], [-4.81, 0.94, 23.56], [-6.39, 9.48, 24.54], [-4.77, 3.95, 25.54], [-6.41, 6.48, 6.79], [-4.81, 7.07, 7.82], [-6.41, 8.18, 8.68], [-4.81, 5.72, 9.34], [-6.41, 4.76, 10.22], [-4.81, 8.57, 11.13], [-6.41, 6.2, 11.68], [-4.81, 7.13, 12.59], [-6.41, 8.05, 13.52], [-4.81, 5.68, 14.05], [-6.41, 4.75, 14.97], [-4.81, 8.58, 15.89], [-6.41, 6.2, 16.42], [-4.81, 7.13, 17.35], [-6.41, 8.05, 18.27], [-4.81, 5.68, 18.8], [-6.41, 4.75, 19.72], [-4.8, 8.58, 20.64], [-6.41, 6.15, 21.21], [-4.82, 7.13, 22.08], [-6.4, 8.1, 22.98], [-4.83, 5.82, 23.7], [-6.4, 4.65, 24.5], [-3.67, 0.66, 26.15], [-3.21, 1.73, 6.79], [-1.6, 2.32, 7.82], [-3.2, 3.43, 8.68], [-1.6, 0.97, 9.34], [-3.21, 0.01, 10.22], [-1.6, 3.82, 11.13], [-3.2, 1.45, 11.68], [-1.6, 2.38, 12.59], [-3.2, 3.3, 13.52], [-1.6, 0.92, 14.05], [-3.2, 0.0, 14.97], [-1.6, 3.83, 15.89], [-3.2, 1.45, 16.42], [-1.6, 2.38, 17.35], [-3.2, 3.3, 18.27], [-1.6, 0.92, 18.8], [-3.2, 0.0, 19.72], [-1.6, 3.85, 20.64], [-3.17, 1.43, 21.21], [-1.59, 2.44, 22.07], [-3.23, 3.32, 22.99], [-1.56, 1.13, 23.65], [-3.13, 0.09, 24.36], [-1.74, 3.89, 25.57], [-3.21, 6.48, 6.79], [-1.6, 7.07, 7.82], [-3.2, 8.18, 8.68], [-1.6, 5.72, 9.34], [-3.21, 4.76, 10.22], [-1.6, 8.57, 11.13], [-3.2, 6.2, 11.68], [-1.6, 7.13, 12.59], [-3.2, 8.05, 13.52], [-1.6, 5.68, 14.05], [-3.2, 4.75, 14.97], [-1.6, 8.58, 15.89], [-3.2, 6.2, 16.42], [-1.6, 7.13, 17.35], [-3.2, 8.05, 18.27], [-1.6, 5.68, 18.8], [-3.2, 4.75, 19.72], [-1.6, 8.58, 20.67], [-3.21, 6.17, 21.23], [-1.6, 7.13, 22.11], [-3.23, 8.09, 23.02], [-1.61, 5.77, 23.66], [-3.22, 4.75, 24.43], [-1.62, 8.55, 25.3], [-0.0, 1.73, 6.79], [-8.01, 2.32, 7.82], [-9.61, 3.43, 8.68], [-8.01, 0.97, 9.34], [-0.0, 0.01, 10.22], [-8.01, 3.82, 11.13], [-9.61, 1.45, 11.68], [-8.01, 2.38, 12.59], [0.0, 3.3, 13.52], [-8.01, 0.92, 14.05], [0.0, 0.0, 14.97], [-8.01, 3.83, 15.89], [0.0, 1.45, 16.42], [-8.01, 2.38, 17.35], [0.0, 3.3, 18.27], [-8.01, 0.92, 18.8], [0.0, 0.0, 19.72], [-8.01, 3.82, 20.66], [-0.01, 1.44, 21.2], [-8.02, 2.36, 22.1], [-9.6, 3.35, 23.04], [-8.02, 0.92, 23.59], [-0.06, 0.02, 24.45], [-7.98, 3.83, 25.49], [-0.0, 6.48, 6.79], [-8.01, 7.07, 7.82], [-9.61, 8.18, 8.68], [-8.01, 5.72, 9.34], [-0.0, 4.76, 10.22], [-8.01, 8.57, 11.13], [-9.61, 6.2, 11.68], [-8.01, 7.13, 12.59], [0.0, 8.05, 13.52], [-8.01, 5.68, 14.05], [0.0, 4.75, 14.97], [-8.01, 8.58, 15.89], [0.0, 6.2, 16.42], [-8.01, 7.13, 17.35], [0.0, 8.05, 18.27], [-8.01, 5.68, 18.8], [0.0, 4.75, 19.72], [-8.02, 8.57, 20.65], [-9.61, 6.17, 21.23], [-8.0, 7.11, 22.12], [-9.59, 8.08, 23.04], [-7.99, 5.8, 23.76], [-0.03, 4.69, 24.58], [-8.86, 0.48, 26.17], [-5.83, 6.41, 50.71], [-5.84, 0.73, 50.36], [-8.24, 8.27, 49.56], [-5.83, 3.54, 49.14], [-8.23, 5.28, 48.37], [-8.23, 1.65, 47.53], [-5.83, 7.78, 47.03], [-5.83, 4.06, 45.99], [-8.23, 5.84, 45.22], [-5.83, 1.09, 45.15], [-8.24, 8.83, 44.37], [-8.23, 3.04, 43.36], [-5.83, 6.44, 42.94], [-5.83, 0.65, 41.92], [-8.23, 8.39, 41.15], [-5.83, 3.64, 41.07], [-8.23, 5.4, 40.3], [-8.24, 1.69, 39.28], [-5.83, 7.79, 38.86], [-5.83, 4.08, 37.85], [-8.23, 5.84, 37.07], [-5.83, 1.09, 37.0], [-8.24, 8.83, 36.22], [-8.23, 3.04, 35.2], [-5.83, 6.44, 34.79], [-5.83, 0.65, 33.77], [-8.23, 8.39, 32.99], [-5.83, 3.64, 32.92], [-8.23, 5.42, 32.13], [-8.21, 1.76, 31.22], [-5.77, 7.87, 30.65], [-5.8, 4.17, 29.49], [-8.3, 5.89, 29.01], [-5.82, 1.11, 28.97], [-8.02, 8.67, 27.68], [-8.41, 2.47, 27.14], [-1.03, 6.41, 50.71], [-1.03, 0.73, 50.36], [-3.43, 8.27, 49.56], [-1.02, 3.54, 49.14], [-3.43, 5.28, 48.37], [-3.42, 1.65, 47.53], [-1.02, 7.78, 47.03], [-1.02, 4.06, 45.99], [-3.43, 5.84, 45.22], [-1.02, 1.09, 45.15], [-3.43, 8.83, 44.37], [-3.43, 3.04, 43.36], [-1.02, 6.44, 42.94], [-1.02, 0.65, 41.92], [-3.43, 8.39, 41.15], [-1.02, 3.64, 41.07], [-3.43, 5.4, 40.3], [-3.43, 1.69, 39.28], [-1.02, 7.79, 38.86], [-1.02, 4.08, 37.85], [-3.43, 5.84, 37.07], [-1.02, 1.09, 37.0], [-3.43, 8.83, 36.22], [-3.43, 3.04, 35.2], [-1.02, 6.44, 34.79], [-1.02, 0.65, 33.77], [-3.43, 8.39, 32.99], [-1.02, 3.64, 32.92], [-3.45, 5.42, 32.15], [-3.48, 1.68, 31.15], [-1.01, 7.83, 30.73], [-1.11, 4.15, 29.58], [-3.45, 6.07, 29.01], [-0.97, 1.1, 29.22], [-2.59, 8.62, 27.34], [-3.41, 2.71, 26.92]], "largest_force_eV_per_A": 0.224}, "notes_on_the_results": {"warnings": ["The slab of SnO₂ carries a field, by which its levels are put 0.19 eV lower at the interface than in its middle. The values are less sure for that.", "In r²SCAN's narrower gaps the two crystals' bands overlap, so charge that passes between them may make the offsets too small.", "The joined cell has rearranged, moving an atom of O in SnO₂ by 2.1 Å, and another search could end elsewhere.", "The crystals have begun to react or mix, and the values include that. These atoms have lost at least half of their shortest bonds to their own crystal, and are bonded to the other: 2 O of SnO₂ (from Sn to Ca)."]}, "run_times": ["structure search with the learned potential PET-MAD and D3 (216 atoms): 580 s on 16 vCPUs (AMD EPYC).", "r²SCAN+rVV10 potentials and edges of a bulk crystal in our DFT code, 2 runs (6 to 12 atoms): 6 to 7 s each on 16 vCPUs (AMD EPYC, Intel Xeon).", "HSE06 band edges of a bulk crystal in our DFT code, 2 runs (6 to 12 atoms): 5 to 13 s each on 16 vCPUs (AMD EPYC).", "r²SCAN+rVV10 relaxation of a slab in our DFT code, 3 runs (72 to 216 atoms): 34 to 1,229 s each on 16 vCPUs (AMD EPYC).", "r²SCAN+rVV10 single point of a slab in our DFT code, 3 runs (72 to 216 atoms): 34 to 193 s each on 16 vCPUs (AMD EPYC)."]}